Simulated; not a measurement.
{"formula": "Sr8RhSi2O14", "space_group": "C2", "property": "effective masses", "method": {"name": "r²SCAN without spin–orbit coupling or phonons, as the bare bands' conductivity masses, averaged over each edge's carriers at 300 K", "program": "The DFT code and BoltzTraP2 26.3.1", "known_error": "We have no test on magnets or on bands as narrow as its electrons' and holes', whose masses depend strongly on the functional, and whose real carriers often hop as small polarons."}, "notes": ["A carrier's mass is the harmonic mean over directions.", "The distance to the next band is the least at one k-point, among the states within 0.1 eV of the edge.", "The moments are held in their order, which a real crystal may have lost at 300 K. Another order, even of nearly the same energy, can halve or double a heavy mass.", "Values are capped at 50 mₑ. A heavier mass is only rough, and the interpolation's noise can make it far too light.", "The remaining notes are on the crystal's structure and ground state.", "r²SCAN can choose the wrong magnetic order, or give one to a crystal that really has none."], "caution": "Some of these results are doubtful; see the notes after them.", "structure": {"cell": {"a": 18.877, "b": 5.698, "c": 7.205, "beta": 110.23}, "sites": [["Sr", "4c", 0.0236, 0, 0.7987], ["Sr", "4c", 0.0908, 0.4817, 0.4563], ["Sr", "4c", 0.1654, 0.4992, 0.9897], ["Sr", "4c", 0.1849, 0.9949, 0.2896], ["Rh", "2a", 0, 0.501, 0], ["Si", "4c", 0.1737, 0.9726, 0.7063], ["O", "4c", 0.0386, 0.5042, 0.7549], ["O", "4c", 0.0775, 0.2596, 0.1345], ["O", "4c", 0.0773, 0.7383, 0.1336], ["O", "4c", 0.0908, 0.0212, 0.5383], ["O", "4c", 0.1742, 0.0292, 0.9283], ["O", "4c", 0.1965, 0.697, 0.6997], ["O", "4c", 0.2364, 0.1366, 0.6587]], "relaxed_in": "r²SCAN", "starting_structure": "a guess, made by putting other elements into another crystal's structure, and relaxing or resizing it with learned potentials"}, "values": {"electron_mass_mₑ": "over 50", "electron_masses_by_direction_mₑ": {"along c": "over 50", "along b": "over 50", "normal to the bc plane": "over 50"}, "electron_density_of_states_mass_mₑ": 20, "effective_density_of_conduction_states_at_300_K_per_cm3": 2.2e+21, "distance_to_the_next_conduction_band_of_its_spin_eV": 1.81, "hole_mass_mₑ": 48, "hole_masses_by_direction_mₑ": {"along c": 17, "normal to the bc plane": "over 50", "along b": "over 50"}, "hole_density_of_states_mass_mₑ": 14, "effective_density_of_valence_states_at_300_K_per_cm3": 1.4e+21, "distance_to_the_next_valence_band_of_its_spin_eV": 0.03}, "ground_state": {"method": "r²SCAN", "program": "dft", "energy_above_hull_meV_per_atom": 1, "magnetic_order": "antiferromagnetic"}, "notes_on_the_results": {"notes": ["Electrons: 400 mₑ along c, 1800 along b and 18000 normal to the bc plane, with a harmonic mean of 980. Their density-of-states mass, with all bands and valleys, is 19.8 mₑ. At the edge's own wavevector, the next band of its spin lies 2.03 eV higher. Among the states within 0.1 eV of the edge, that vertical distance falls to about 1.81 eV.", "Holes: 17.2 mₑ along c, 410 normal to the bc plane and 570 along b, with a harmonic mean of 48.1. Their density-of-states mass, with all bands and valleys, is 14.4 mₑ. At the edge's own wavevector, the next band of its spin lies 0.04 eV lower. Among the states within 0.1 eV of the edge, that vertical distance falls to about 0.03 eV.", "The gap of these bands, 0.58 eV, is well under HSE06's, 2.04, but HSE06 can overstate the gaps of such compounds, so either may be the nearer.", "The real crystal may be a metal, without these band edges.", "The magnetic cell is twice as large as the crystal's primitive cell. That folds the bands, so the next band can be the same one, brought from another wavevector.", "The remaining notes are on the crystal's structure and ground state.", "Without a U, the gap in r²SCAN of a compound with moments on an open d shell can be several times too narrow.", "The ground state leaves out spin–orbit coupling, which is strong on Rh, and can change or remove the moments, and with them the order and any gap."]}, "run_times": {"this_property": ["r²SCAN single point with band energies, 4 runs (50 atoms, 60 k-points, spin-polarised): from 2.6 min (bands at 24 k-points) to 13 min (bands at 320 k-points) on 16 vCPUs (AMD EPYC), summing to 31 min.", "BoltzTraP2, band interpolation and Boltzmann transport (50 atoms, 10 bands, 38 irreducible k-points): 4 s on 4 vCPUs (AMD EPYC).", "Together these used 8.2 vCPU-hours."]}}